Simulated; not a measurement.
{"series": "Ta clusters on bare tetragonal W₂N(001), of the β-Mo₂N type", "what_changes": "the number of atoms", "about": "These values are gathered from the members' own records, and the series may have further members that aren't given here. A pair of members is compared in the methods that have both. The methods disagree on it if two put it in opposite orders, each by more than any stated margin, and it's otherwise too close to tell if one is within that margin. Signs are counted likewise. A percentage is null where the mean size is within the margin. Agreement between methods doesn't show that they're right.", "quantities": [{"quantity": "binding of the last atom, against a lone adatom, in eV", "methods_and_checks": ["Slab DFT in our DFT code, on the lowest flat and heaped clusters that a search with learned potentials and DFT found. Each semilocal method relaxed those, and any hybrid's or VASP's values are single points. A positive binding is a gain. One that breaks or much stretches a bond of the slab counts as reacted, and is used only where no other was found, or where most clusters react. A cluster is heaped if an atom sits on top of others, or stands over 1.2 Å above one and clearly further from the slab, so an upright one counts. Any other is called flat, and can be tilted, puckered or even three-dimensional. Either may be a saddle. This method missed our own marks against measurements. In r²SCAN+rVV10, dimers' binding on metals had a median error of 47% (0.09 eV; always guessing the measured median gives 34%), too strong in 6 of 14, with the right sign in 10 of 11 changes over 0.1 eV. Lone atoms' binding, nearly all on metals, had a median error of 26% (0.53 eV; always guessing the measured median gives 15%), too strong in 21 of 26, with the right sign in 48 of 62 changes over 0.1 eV. Whether the flat cluster of six is the lower gave the observed wetting in 50 of 59 pairs, and wrongly said 'wets' in 9 and 'does not wet' in 0, while guessing that metals alone are wetted gets 50. No nitride, silica or passivated face was among these. The search can miss a form's lowest cluster, and the slab, its mesh or a sheet's cell can be too small. A search of twice the effort from another seed, on 25 random pairs whose surface mostly stays intact, ended over 0.1 eV lower for 8 of 129 structures and as much higher for 1 (by at most 1.2 eV, or 11% of that one's binding against free atoms). It found 6 forms that the first hadn't, and missed 3. With a denser mesh (and a metal one layer thicker) or a wider sheet, the binding per atom of 12 clusters of four against free atoms moved by at most 0.09 eV (2%). Heaped less flat moved by at most 0.11 eV (10% of its mean size), but for one case whose new search missed the lowest heap, by 2.0 eV."], "members": [{"member": "2 atoms", "note": "A reacted structure lies 1.4 eV lower in PBEsol. Its own record lists doubts.", "PBEsol": 0.5, "r²SCAN+rVV10": 0.55, "RPBE": 0.37}, {"member": "3 atoms", "note": "A reacted structure lies 2.0 eV lower in PBEsol. Its own record lists doubts.", "PBEsol": 0.97, "r²SCAN+rVV10": 1.13, "RPBE": 1.0}, {"member": "4 atoms", "note": "A reacted structure lies 0.7 eV lower in PBEsol. Its own record lists doubts.", "PBEsol": 1.49, "r²SCAN+rVV10": 1.49, "RPBE": 1.63}, {"member": "5 atoms", "note": "A reacted structure lies 2.5 eV lower in PBEsol. Its own record lists doubts.", "PBEsol": 0.95, "r²SCAN+rVV10": 1.02, "RPBE": 0.82}, {"member": "6 atoms", "note": "A reacted structure lies 2.4 eV lower in PBEsol. Its own record lists doubts.", "PBEsol": 0.98, "r²SCAN+rVV10": 0.98, "RPBE": 0.97}], "agreement": {"margin": 0.05, "all methods": {"on_each_member's_sign": {"agree": 5, "disagree": 0}, "on_each_pair's_order": {"agree": 7, "disagree": 0, "too_close_to_tell": 3}}, "r²SCAN+rVV10 against PBEsol": {"on_each_member's_sign": {"agree": 5, "disagree": 0}, "on_each_pair's_order": {"agree": 7, "disagree": 0, "too_close_to_tell": 3}, "mean_difference": 0.056, "mean_absolute_difference_as_percent_of_the_mean_size": 5.7, "mean_absolute_difference_in_changes_between_members_as_percent_of_their_mean_size": 19.4}, "RPBE against PBEsol": {"on_each_member's_sign": {"agree": 5, "disagree": 0}, "on_each_pair's_order": {"agree": 7, "disagree": 0, "too_close_to_tell": 3}, "mean_difference": -0.02, "mean_absolute_difference_as_percent_of_the_mean_size": 9.0, "mean_absolute_difference_in_changes_between_members_as_percent_of_their_mean_size": 34.8}}}, {"quantity": "energy per atom over the bulk metal, in eV", "methods_and_checks": ["Slab DFT in our DFT code, on the lowest flat and heaped clusters that a search with learned potentials and DFT found. Each semilocal method relaxed those, and any hybrid's or VASP's values are single points. A positive binding is a gain. One that breaks or much stretches a bond of the slab counts as reacted, and is used only where no other was found, or where most clusters react. A cluster is heaped if an atom sits on top of others, or stands over 1.2 Å above one and clearly further from the slab, so an upright one counts. Any other is called flat, and can be tilted, puckered or even three-dimensional. Either may be a saddle. This method missed our own marks against measurements. In r²SCAN+rVV10, dimers' binding on metals had a median error of 47% (0.09 eV; always guessing the measured median gives 34%), too strong in 6 of 14, with the right sign in 10 of 11 changes over 0.1 eV. Lone atoms' binding, nearly all on metals, had a median error of 26% (0.53 eV; always guessing the measured median gives 15%), too strong in 21 of 26, with the right sign in 48 of 62 changes over 0.1 eV. Whether the flat cluster of six is the lower gave the observed wetting in 50 of 59 pairs, and wrongly said 'wets' in 9 and 'does not wet' in 0, while guessing that metals alone are wetted gets 50. No nitride, silica or passivated face was among these. The search can miss a form's lowest cluster, and the slab, its mesh or a sheet's cell can be too small. A search of twice the effort from another seed, on 25 random pairs whose surface mostly stays intact, ended over 0.1 eV lower for 8 of 129 structures and as much higher for 1 (by at most 1.2 eV, or 11% of that one's binding against free atoms). It found 6 forms that the first hadn't, and missed 3. With a denser mesh (and a metal one layer thicker) or a wider sheet, the binding per atom of 12 clusters of four against free atoms moved by at most 0.09 eV (2%). Heaped less flat moved by at most 0.11 eV (10% of its mean size), but for one case whose new search missed the lowest heap, by 2.0 eV."], "members": [{"member": "2 atoms", "note": "A reacted structure lies 1.4 eV lower in PBEsol. Its own record lists doubts.", "PBEsol": 1.35, "r²SCAN+rVV10": 1.31, "RPBE": 1.51}, {"member": "3 atoms", "note": "A reacted structure lies 2.0 eV lower in PBEsol. Its own record lists doubts.", "PBEsol": 1.11, "r²SCAN+rVV10": 1.02, "RPBE": 1.23}, {"member": "4 atoms", "note": "A reacted structure lies 0.7 eV lower in PBEsol. Its own record lists doubts.", "PBEsol": 0.86, "r²SCAN+rVV10": 0.79, "RPBE": 0.94}, {"member": "5 atoms", "note": "A reacted structure lies 2.5 eV lower in PBEsol. Its own record lists doubts.", "PBEsol": 0.82, "r²SCAN+rVV10": 0.75, "RPBE": 0.92}, {"member": "6 atoms", "note": "A reacted structure lies 2.4 eV lower in PBEsol. Its own record lists doubts.", "PBEsol": 0.79, "r²SCAN+rVV10": 0.72, "RPBE": 0.89}], "agreement": {"margin": 0.04, "all methods": {"on_each_member's_sign": {"agree": 5, "disagree": 0}, "on_each_pair's_order": {"agree": 8, "disagree": 0, "too_close_to_tell": 2}}, "r²SCAN+rVV10 against PBEsol": {"on_each_member's_sign": {"agree": 5, "disagree": 0}, "on_each_pair's_order": {"agree": 8, "disagree": 0, "too_close_to_tell": 2}, "mean_difference": -0.068, "mean_absolute_difference_as_percent_of_the_mean_size": 6.9, "mean_absolute_difference_in_changes_between_members_as_percent_of_their_mean_size": 7.1}, "RPBE against PBEsol": {"on_each_member's_sign": {"agree": 5, "disagree": 0}, "on_each_pair's_order": {"agree": 8, "disagree": 0, "too_close_to_tell": 2}, "mean_difference": 0.112, "mean_absolute_difference_as_percent_of_the_mean_size": 11.4, "mean_absolute_difference_in_changes_between_members_as_percent_of_their_mean_size": 12.8}}}, {"quantity": "heaped less flat, for the whole cluster (positive if flat is lower), in eV", "methods_and_checks": ["Slab DFT in our DFT code, on the lowest flat and heaped clusters that a search with learned potentials and DFT found. Each semilocal method relaxed those, and any hybrid's or VASP's values are single points. A positive binding is a gain. One that breaks or much stretches a bond of the slab counts as reacted, and is used only where no other was found, or where most clusters react. A cluster is heaped if an atom sits on top of others, or stands over 1.2 Å above one and clearly further from the slab, so an upright one counts. Any other is called flat, and can be tilted, puckered or even three-dimensional. Either may be a saddle. This method missed our own marks against measurements. In r²SCAN+rVV10, dimers' binding on metals had a median error of 47% (0.09 eV; always guessing the measured median gives 34%), too strong in 6 of 14, with the right sign in 10 of 11 changes over 0.1 eV. Lone atoms' binding, nearly all on metals, had a median error of 26% (0.53 eV; always guessing the measured median gives 15%), too strong in 21 of 26, with the right sign in 48 of 62 changes over 0.1 eV. Whether the flat cluster of six is the lower gave the observed wetting in 50 of 59 pairs, and wrongly said 'wets' in 9 and 'does not wet' in 0, while guessing that metals alone are wetted gets 50. No nitride, silica or passivated face was among these. The search can miss a form's lowest cluster, and the slab, its mesh or a sheet's cell can be too small. A search of twice the effort from another seed, on 25 random pairs whose surface mostly stays intact, ended over 0.1 eV lower for 8 of 129 structures and as much higher for 1 (by at most 1.2 eV, or 11% of that one's binding against free atoms). It found 6 forms that the first hadn't, and missed 3. With a denser mesh (and a metal one layer thicker) or a wider sheet, the binding per atom of 12 clusters of four against free atoms moved by at most 0.09 eV (2%). Heaped less flat moved by at most 0.11 eV (10% of its mean size), but for one case whose new search missed the lowest heap, by 2.0 eV."], "members": [{"member": "4 atoms", "note": "A reacted structure lies 0.7 eV lower in PBEsol. Its own record lists doubts.", "PBEsol": 2.83, "r²SCAN+rVV10": 2.73, "RPBE": 2.19}, {"member": "5 atoms", "note": "A reacted structure lies 2.5 eV lower in PBEsol. Its own record lists doubts.", "PBEsol": 0.29, "r²SCAN+rVV10": 0.45, "RPBE": 0.08}, {"member": "6 atoms", "note": "A reacted structure lies 2.4 eV lower in PBEsol. Its own record lists doubts.", "PBEsol": 0.6, "r²SCAN+rVV10": 0.69, "RPBE": 0.39}], "agreement": {"margin": 0.05, "all methods": {"on_each_member's_sign": {"agree": 3, "disagree": 0}, "on_each_pair's_order": {"agree": 3, "disagree": 0}}, "r²SCAN+rVV10 against PBEsol": {"on_each_member's_sign": {"agree": 3, "disagree": 0}, "on_each_pair's_order": {"agree": 3, "disagree": 0}, "mean_difference": 0.05, "mean_absolute_difference_as_percent_of_the_mean_size": 9.4, "mean_absolute_difference_in_changes_between_members_as_percent_of_their_mean_size": 10.2}, "RPBE against PBEsol": {"on_each_member's_sign": {"agree": 3, "disagree": 0}, "on_each_pair's_order": {"agree": 3, "disagree": 0}, "mean_difference": -0.353, "mean_absolute_difference_as_percent_of_the_mean_size": 28.5, "mean_absolute_difference_in_changes_between_members_as_percent_of_their_mean_size": 16.9}}}]}